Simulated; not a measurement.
{"formula": "Y2Pd6As3", "space_group": "P-62m", "property": "orbital make-up of the electronic states", "method": {"name": "r²SCAN, with Löwdin's projections of the states", "program": "our DFT code", "known_error": "In our tests on 61 crystals, our DFT code and VASP agreed within 0.05 eV on a centre and 1 point on a share nine times in ten, but another choice of orbitals often changes a share by 10 to 60% of itself, and typically moves a centre by 0.1 eV, or by 0.3 for an early metal's d and 0.7 for a metal's p."}, "notes": ["Our DFT code projects the states on free atoms' orbitals, made orthogonal by Löwdin's method, and our own script averages over energy, so counts and shares are approximate.", "A shell's centre is the mean energy of the middle 80% of its filled states, over all its element's atoms, and its marks are the means around their 10% and 90% points. Its count includes its share of the bonds, so a formally empty shell has one too.", "Energies are from the Fermi level, and states are counted down to −12 eV, or −17 for Y 4d, As 4s and As 4p. A shell may have gaps between its marks, so its centre is a mean and needn't be a level. Weight in a distant band can pull a mark far out, and the centre too.", "Densities of states are of both spins, and are converged to about 5%, except beside narrow peaks and in dips. Those at the Fermi level are averaged over about 0.1 eV, so beside a steep edge they take in its tail.", "The rest of the states lies in shells that aren't named, such as most elements' outer s, or in no orbital, as between the atoms. Most metals' empty p shells aren't projected on, so their neighbours' counts and shares take in part of that weight.", "The d shell of Y is wide enough to take in part of the neighbours' states, so its weight in the filled states and at the Fermi level can be too high."], "structure": {"cell": {"a": 7.373, "c": 4.268}, "sites": [["Y", "2c", "1/3", "2/3", 0], ["Pd", "3f", 0.2127, 0, 0], ["Pd", "3g", 0.7002, 0, 0.5], ["As", "3g", 0.3731, 0, 0.5]], "relaxed_in": "r²SCAN", "starting_structure": "a guess, made by putting other elements into a known structure and scaling its cell"}, "values": {"filled_shells": {"Y 4d": {"electrons_per_atom": 2.0, "centre_eV": -3.05, "lower_mark_eV": null, "upper_mark_eV": -0.5}, "Pd 4d": {"electrons_per_atom": 9.2, "centre_eV": -3.44, "lower_mark_eV": -5.4, "upper_mark_eV": -1.7}, "As 4s": {"electrons_per_atom": 1.5, "centre_eV": -12.37, "lower_mark_eV": -12.9, "upper_mark_eV": -6.8}, "As 4p": {"electrons_per_atom": 3.7, "centre_eV": -4.55, "lower_mark_eV": -6.3, "upper_mark_eV": -1.0}}, "states_at_the_fermi_level_per_eV_per_atom": 0.38, "mean_states_per_eV_per_atom_in_ranges_from_the_fermi_level": {"−1.5 to 0 eV": 0.47, "−0.3 to 0 eV": 0.33, "0 to 0.3 eV": 0.44, "0 to 1.5 eV": 0.47}, "shares_at_the_fermi_level_percent": {"Pd 4d": 37, "Y 4d": 23, "As 4p": 21, "As 4s": 2, "the rest": 17}, "states_at_the_fermi_level_per_eV_per_atom_of_its_element": {"Y 4d": 0.48, "Pd 4d": 0.25, "As 4s": 0.031, "As 4p": 0.3}}, "ground_state": {"method": "r²SCAN", "program": "our DFT code", "energy_above_hull_meV_per_atom": 47, "magnetic_order": "none"}, "notes_on_the_results": {"notes": ["Part of Y 4d lies far down, among the s bands, which pull its lower mark down to −8.2 eV, so that isn't given as a value.", "Within 1.5 eV of the Fermi level the density of states, per eV and atom and averaged over about 0.1 eV, is highest (0.79) at the lower end of that range. Within 1.5 eV of the Fermi level it is lowest (0.30) at −0.60 eV."]}, "run_times": {"this_property": ["Our DFT code, r²SCAN single point with density of states (11 atoms, 288 k-points, 1,815-point k-mesh for the density of states): 53 s on 16 vCPUs (Intel Xeon)."]}}